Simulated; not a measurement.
{"material": "P6₄22 TaSi₂(10-10) on I-42d CuGaSe₂(110)", "family": "metals on semiconductors and insulators", "design": {"substrate": "CuGaSe2", "film": "TaSi2", "fit": 1}, "method": "One abrupt interface between two stoichiometric slabs in vacuum, at 0 K, with the film strained to the substrate. Indices are on the axes of each space group's standard setting. Each crystal was relaxed beforehand in r²SCAN+rVV10 in VASP. The learned potential PET-MAD ranked its faces and endings, and with D3 chose the arrangement, and but for magnetic metals and some other magnets set the film's thinning and inner displacements and each slab's far face, which DFT holds as they are. r²SCAN+rVV10 in our DFT code (PAW, 480 eV, dipole correction) relaxed up to 6 Å on each side of the interface, and the same atoms of each slab alone, for up to three pairs of endings. The values are those of the pair with the highest work of separation less the cost of its two cuts, which is the potential's less what the bare slabs gain in DFT. Band edges are those of the unstrained bulk crystals in HSE06, plus any spin–orbit shift from r²SCAN in VASP, lined up by the atoms' potentials in each slab's middle, and followed to the interface along any field there.", "check_against_measurements": {"summary": "The barriers were compared with published measurements on 249 pairs, whatever face was measured and with a pair's two barriers related by its measured gap, and were 0.45 eV off for electrons and 0.53 for holes (root mean square), with the largest misses on wide gaps. Their differences between two substrates under one metal beat predicting none, though for electrons only narrowly without the gaps of over 5 eV, but those between two metals on one substrate didn't: they were 0.44 eV off against 0.38, though 70% of those measured at 0.2 eV or more had the right sign. The works were compared with those of 62 pairs, mostly from liquid drops on ceramics or glass and then raised by 28% (the median by which the solid metals' calculated surface energies exceed their liquids' measured surface tensions), and were 0.76 J/m² too high on average, most of all on nitrides, SiC and diamond, and their differences were worse than predicting none (1.04 against 0.54 J/m²). The dipole is unchecked. Where two metals' barriers were calculated to differ by 0.65 eV or more, the measured difference was typically a third of that, so a ranking of metals is the calculation's, and may not hold in real contacts. The 25 electron barriers that were calculated at 0.6 eV or less, with 1.5 eV or more for holes, were 0.5 eV too low on average. About a fifth of the library was added after this comparison: most of its magnets, ordered alloys and semimetals, every crystal of over 24 atoms, and those with Pr, Nd or a noble gas. Eleven electron barriers with those metals, seven of them Cr's, were then 0.77 eV off, or 0.43 without Cr on BN, which was 2.2 eV too low. Three more were stopped unfinished.", "properties": {"electron barrier": {"bar": "missed, with an error in a change of substrate of 0.63 eV, against a bar of 0.40 and 1.31 for predicting no change", "least_change_taken_as_resolved": "0.65 eV"}, "hole barrier": {"bar": "missed, with an error in a change of substrate of 0.80 eV, against a bar of 0.40 and 1.71 for predicting no change", "least_change_taken_as_resolved": "0.8 eV"}}, "failed": {"a barrier's change between two metals on one substrate": "an error of 0.44 eV, against a bar of 0.40 and 0.38 for predicting no change", "work of separation": "an error in a change of 1.04 J/m², against a bar of 0.45 and 0.54 for predicting no change"}}, "known_limit": "Against measurements of liquid metals on crystals with a gap, this method's works of separation did worse than predicting no change. They are those of ideal, clean faces, and can be many times the measured ones, above all on diamond, SiC and nitrides. Our DFT code often warns that a k-mesh, which is shifted off Γ, lacks the crystal's symmetry. For 107 bulk crystals with that warning, the HSE06 gaps were within 0.1 eV of VASP's. Its effect on the slabs is untested.", "warnings": ["Nothing tests how far the two crystals would react in time, or whether this interface could be grown. Other faces, endings or oxygen contents can give very different values."], "caution": "Some of these results are doubtful; see the notes after them.", "substrate": {"formula": "CuGaSe2", "space_group": "I-42d", "lattice_lengths_A": [5.594, 5.594, 11.04], "face": "(110)", "cells_in_the_ending": 1, "outer_planes_before_relaxing": "CuGaSe₂, CuGaSe₂ at 2.0 Å", "on_the_relaxed_bare_face": "each element's outermost atom lies at a depth of 0.0 Å for Se, 0.9 Å for Ga and 0.9 Å for Cu", "hse06_gap_eV": 1.36, "r2scan_rvv10_gap_without_spin_orbit_coupling_eV": 0.59, "spin_orbit_coupling_included": true, "bare_ionisation_energy_eV": 5.59, "bare_electron_affinity_eV": 4.23}, "film": {"formula": "TaSi2", "space_group": "P6_422", "lattice_lengths_A": [4.767, 4.767, 6.553], "face": "(10-10)", "cells_in_the_ending": 1, "outer_planes_before_relaxing": "Ta, Si₂ at 0.7 Å, Si at 1.3 Å, Ta₂ at 2.1 Å", "on_the_relaxed_bare_face": "each element's outermost atom lies at a depth of 0.0 Å for Ta and 0.4 Å for Si", "note": "The lattice lengths are the unstrained crystal's, and the bare levels the strained film's.", "bare_work_function_eV": 3.86}, "fit": "4 cells of TaSi₂(10-10) on 3 of CuGaSe₂(110), with [0001] along [1-11], in 131.0 Å² and 252 atoms; the film is strained by +3.8% and +1.0% in the plane and −0.8% along its normal", "values": {"electron_barrier_eV": 0.53, "hole_barrier_eV": 0.83, "work_of_separation_J_per_m2": 1.58, "shortest_distance_across_A": 2.25, "interface_dipole_eV": -0.89}, "standard_errors": {}, "definitions": {"electron_barrier_eV": "The substrate's conduction edge less the Fermi level.", "hole_barrier_eV": "The Fermi level less the substrate's valence edge.", "work_of_separation_J_per_m2": "The energy to part the interface into two relaxed slabs, with the film still strained.", "shortest_distance_across_A": "The shortest distance between an atom of the substrate and one of the film.", "interface_dipole_eV": "How far joining raises the film's levels against the substrate's, from where a common vacuum level puts them."}, "search": ["the learned potential PET-MAD, with D3's dispersion, relaxed 32 placings of 2 pairs of endings, and has a work of separation of 1.70 J/m² for this one", "CuGaSe₂ ends, before relaxing and in one cell of its face, in CuGaSe₂, CuGaSe₂ at 2.0 Å", "TaSi₂ ends, before relaxing and in one cell of its face, in Ta, Si₂ at 0.7 Å, Si at 1.3 Å, Ta₂ at 2.1 Å", "TaSi₂ is chiral, and the search may have laid it in either hand"], "other_endings": ["in the same DFT with TaSi₂ ending in Si₂, Si at 0.7 Å, Ta₂ at 1.4 Å, Si at 2.2 Å, which ranks 0.43 J/m² behind: electron barrier 0.59 eV, hole barrier 0.77 eV, dipole −0.40 eV and work of separation 1.11 J/m², with a bare work function of 4.42 eV for TaSi₂ and Si–Cu nearest across (its joined cell's furthest atom, of Cu, moved 2.73 Å; less sure, for a rearranged joined cell and the start of a reaction or of mixing)"], "bonding": "shortest distance across 2.25 Å (Si–Cu, the film's atom first); contacts within 1.17 times their covalent radii and 0.7 Å of both atoms' shortest: Si–Cu 2.3 per nm² at 2.25–2.40 Å, Si–Ga 2.3 per nm² at 2.41–2.66 Å, Ta–Se 6.9 per nm² at 2.67–3.27 Å, Ta–Cu 2.3 per nm² at 2.68–2.95 Å, Ta–Ga 2.3 per nm² at 2.76–3.05 Å", "structure": {"cell_A": [[6.791, 0.0, 0.0], [0.242, 19.293, 0.0], [0.0, 0.0, 48.0]], "symbols": "Se Cu Ga Se Se Cu Ga Se Se Cu Ga Se Se Cu Ga Se Se Cu Ga Se Se Cu Ga Se Se Cu Ga Se Se Cu Ga Se Se Cu Ga Se Se Cu Ga Se Se Cu Ga Se Se Cu Ga Se Se Cu Ga Se Se Cu Ga Se Se Cu Ga Se Se Cu Ga Se Se Cu Ga Se Se Cu Ga Se Se Cu Ga Se Se Cu Ga Se Se Cu Ga Se Se Cu Ga Se Se Cu Ga Se Se Cu Ga Se Se Cu Ga Se Se Cu Ga Se Se Cu Ga Se Se Cu Ga Se Se Cu Ga Se Se Cu Ga Se Se Cu Ga Se Se Cu Ga Se Se Cu Ga Se Se Cu Ga Se Se Cu Ga Se Se Cu Ga Se Si Si Si Ta Ta Si Si Si Ta Si Si Si Ta Ta Si Si Si Ta Si Si Si Ta Ta Si Si Si Ta Si Si Si Ta Ta Si Si Si Ta Si Si Si Ta Ta Si Si Si Ta Si Si Si Ta Ta Si Si Si Ta Si Si Si Ta Ta Si Si Si Ta Si Si Si Ta Ta Si Si Si Ta Si Si Si Ta Ta Si Si Si Ta Si Si Si Ta Ta Si Si Si Ta Si Si Si Ta Ta Si Si Si Ta Si Si Si Ta Ta Si Si Si Ta", "substrate_atoms": 144, "positions_from_the_learned_potential_A": [[5.64, 5.7, 6.88], [5.3, 3.41, 7.48], [3.08, 0.39, 7.45], [3.39, 2.47, 6.53], [0.1, 2.42, 8.89], [2.5, 3.03, 8.68], [6.72, 0.0, 8.87], [2.31, 5.52, 8.88], [3.44, 2.4, 10.82], [3.63, 19.28, 10.83], [5.72, 3.23, 10.84], [5.72, 5.65, 10.86], [2.34, 5.64, 12.81], [6.79, 0.0, 12.82], [2.3, 3.22, 12.82], [6.81, 2.4, 12.84], [5.72, 5.61, 14.78], [5.7, 3.22, 14.8], [3.4, 0.0, 14.8], [3.43, 2.42, 14.81], [0.04, 2.42, 16.76], [2.3, 3.22, 16.78], [6.79, 0.0, 16.78], [2.33, 5.61, 16.79], [3.42, 2.4, 18.74], [3.4, 0.0, 18.76], [5.7, 3.22, 18.76], [5.74, 5.64, 18.77], [2.34, 5.64, 20.72], [6.79, 0.0, 20.73], [2.3, 3.22, 20.73], [6.81, 2.4, 20.75], [5.72, 5.61, 22.7], [5.7, 3.22, 22.71], [3.4, 0.0, 22.71], [3.43, 2.42, 22.73], [0.1, 2.48, 24.63], [2.36, 3.28, 24.69], [0.07, 0.06, 24.66], [2.29, 5.68, 24.73], [3.52, 2.39, 26.59], [3.85, 0.03, 26.79], [5.75, 3.34, 26.58], [5.6, 5.72, 26.76], [1.99, 5.71, 28.54], [6.47, 0.07, 27.78], [2.62, 3.34, 28.6], [0.19, 2.46, 28.54], [3.46, 12.13, 6.88], [3.11, 9.84, 7.48], [0.89, 6.82, 7.45], [1.21, 8.9, 6.53], [4.71, 8.85, 8.89], [0.32, 9.46, 8.68], [4.54, 6.43, 8.87], [6.91, 11.95, 8.88], [1.25, 8.83, 10.82], [1.21, 6.42, 10.83], [3.54, 9.66, 10.84], [3.54, 12.08, 10.86], [0.16, 12.07, 12.81], [4.61, 6.43, 12.82], [6.91, 9.65, 12.82], [4.63, 8.83, 12.84], [3.54, 12.05, 14.78], [3.52, 9.65, 14.8], [1.21, 6.43, 14.8], [1.25, 8.85, 14.81], [4.65, 8.85, 16.76], [6.91, 9.65, 16.78], [4.61, 6.43, 16.78], [6.93, 12.05, 16.79], [1.23, 8.83, 18.74], [1.21, 6.43, 18.76], [3.52, 9.65, 18.76], [3.56, 12.07, 18.77], [0.16, 12.07, 20.72], [4.61, 6.43, 20.73], [6.91, 9.65, 20.73], [4.63, 8.83, 20.75], [3.54, 12.05, 22.7], [3.52, 9.65, 22.71], [1.21, 6.43, 22.71], [1.25, 8.85, 22.73], [4.64, 8.86, 24.69], [0.2, 9.47, 24.93], [4.6, 6.44, 24.7], [0.16, 11.94, 24.68], [1.12, 8.98, 27.13], [1.02, 6.67, 26.52], [3.42, 9.57, 26.67], [3.59, 12.05, 26.66], [6.84, 12.15, 28.72], [3.58, 7.05, 29.82], [2.73, 10.67, 29.61], [4.66, 8.91, 28.7], [1.28, 18.56, 6.88], [0.93, 16.27, 7.48], [5.5, 13.25, 7.45], [5.82, 15.33, 6.53], [2.52, 15.28, 8.89], [4.93, 15.89, 8.68], [2.36, 12.87, 8.87], [4.73, 18.38, 8.88], [5.86, 15.26, 10.82], [5.81, 12.85, 10.83], [1.36, 16.09, 10.84], [1.35, 18.51, 10.86], [4.77, 18.5, 12.81], [2.43, 12.86, 12.82], [4.73, 16.08, 12.82], [2.45, 15.26, 12.84], [1.36, 18.48, 14.78], [1.33, 16.08, 14.8], [5.82, 12.86, 14.8], [5.86, 15.29, 14.81], [2.46, 15.29, 16.76], [4.73, 16.08, 16.78], [2.43, 12.86, 16.78], [4.75, 18.48, 16.79], [5.84, 15.26, 18.74], [5.82, 12.86, 18.76], [1.33, 16.08, 18.76], [1.37, 18.5, 18.77], [4.77, 18.5, 20.72], [2.43, 12.86, 20.73], [4.73, 16.08, 20.73], [2.45, 15.26, 20.75], [1.36, 18.48, 22.7], [1.33, 16.08, 22.71], [5.82, 12.86, 22.71], [5.86, 15.29, 22.73], [2.45, 15.25, 24.61], [4.67, 16.11, 24.61], [2.4, 12.83, 24.68], [4.83, 18.49, 24.68], [5.76, 15.22, 26.54], [5.87, 12.82, 26.62], [1.23, 16.07, 26.51], [1.63, 18.49, 26.52], [4.87, 18.36, 28.83], [2.4, 12.88, 28.56], [4.84, 15.89, 28.67], [2.27, 15.32, 28.51], [2.46, 12.93, 41.46], [5.07, 10.82, 41.47], [0.39, 14.29, 41.06], [2.59, 10.62, 40.4], [4.93, 13.14, 40.39], [0.36, 11.87, 39.74], [4.84, 10.75, 38.96], [2.68, 13.01, 38.96], [0.33, 9.47, 38.35], [2.59, 10.72, 37.71], [4.93, 13.03, 37.7], [0.36, 11.88, 37.1], [2.63, 13.08, 36.35], [4.88, 10.67, 36.35], [0.33, 9.46, 35.59], [4.92, 13.15, 34.99], [2.61, 10.61, 34.97], [0.38, 11.88, 34.33], [2.66, 13.13, 33.68], [4.87, 10.61, 33.71], [0.44, 14.29, 33.06], [2.61, 10.69, 32.33], [4.96, 13.1, 32.35], [0.39, 11.9, 31.55], [4.93, 10.71, 31.15], [2.75, 13.08, 30.98], [0.19, 9.63, 30.07], [2.52, 17.75, 41.46], [5.13, 15.65, 41.47], [0.45, 19.11, 41.06], [2.65, 15.44, 40.4], [4.99, 17.96, 40.39], [0.42, 16.7, 39.74], [4.9, 15.57, 38.96], [2.74, 17.84, 38.96], [0.39, 14.29, 38.35], [2.65, 15.54, 37.71], [4.99, 17.86, 37.7], [0.43, 16.7, 37.1], [2.69, 17.91, 36.35], [4.94, 15.5, 36.35], [0.4, 14.3, 35.61], [4.96, 17.97, 34.97], [2.67, 15.43, 34.96], [0.42, 16.7, 34.31], [2.69, 17.95, 33.67], [4.94, 15.43, 33.69], [0.43, 19.1, 33.06], [2.68, 15.5, 32.29], [4.97, 17.87, 32.32], [0.43, 16.7, 31.41], [5.08, 15.38, 31.03], [2.57, 18.03, 30.99], [0.55, 14.21, 30.33], [2.34, 3.28, 41.46], [4.95, 1.18, 41.47], [0.27, 4.64, 41.06], [2.47, 0.97, 40.4], [4.81, 3.49, 40.39], [0.24, 2.23, 39.74], [4.72, 1.1, 38.96], [2.56, 3.37, 38.96], [0.45, 19.11, 38.35], [2.47, 1.08, 37.71], [4.81, 3.39, 37.7], [0.24, 2.23, 37.1], [2.51, 3.44, 36.35], [4.76, 1.03, 36.35], [0.45, 19.11, 35.61], [4.79, 3.51, 34.98], [2.48, 0.95, 34.98], [0.25, 2.24, 34.34], [2.53, 3.5, 33.69], [4.73, 0.98, 33.72], [0.28, 4.66, 33.06], [2.45, 1.02, 32.33], [4.81, 3.44, 32.35], [0.25, 2.23, 31.57], [4.73, 1.01, 31.15], [2.58, 3.35, 31.01], [0.29, 19.14, 30.4], [2.4, 8.11, 41.46], [5.01, 6.0, 41.47], [0.33, 9.46, 41.06], [2.53, 5.79, 40.4], [4.87, 8.31, 40.39], [0.3, 7.05, 39.74], [4.78, 5.92, 38.96], [2.62, 8.19, 38.96], [0.27, 4.64, 38.35], [2.53, 5.9, 37.71], [4.87, 8.21, 37.7], [0.3, 7.05, 37.1], [2.57, 8.26, 36.35], [4.82, 5.85, 36.35], [0.28, 4.66, 35.61], [4.84, 8.32, 34.95], [2.55, 5.79, 34.95], [0.29, 7.07, 34.29], [2.57, 8.32, 33.67], [4.8, 5.81, 33.64], [0.3, 9.47, 32.99], [2.49, 5.85, 32.24], [4.83, 8.23, 32.28], [0.19, 7.08, 31.3], [4.96, 5.66, 31.01], [2.24, 8.38, 31.14], [0.4, 4.61, 30.37]], "relaxed_positions_A": [[5.64, 5.7, 6.88], [5.3, 3.41, 7.48], [3.08, 0.39, 7.45], [3.39, 2.47, 6.53], [0.1, 2.42, 8.89], [2.5, 3.03, 8.68], [6.72, 0.0, 8.87], [2.31, 5.52, 8.88], [3.44, 2.4, 10.82], [3.63, 19.28, 10.83], [5.72, 3.23, 10.84], [5.72, 5.65, 10.86], [2.34, 5.64, 12.81], [6.79, 0.0, 12.82], [2.3, 3.22, 12.82], [6.81, 2.4, 12.84], [5.72, 5.61, 14.78], [5.7, 3.22, 14.8], [3.4, 0.0, 14.8], [3.43, 2.42, 14.81], [0.04, 2.42, 16.76], [2.3, 3.22, 16.78], [6.79, 0.0, 16.78], [2.33, 5.61, 16.79], [3.42, 2.4, 18.74], [3.4, 0.0, 18.76], [5.7, 3.22, 18.76], [5.74, 5.64, 18.77], [2.34, 5.64, 20.72], [6.79, 0.0, 20.73], [2.3, 3.22, 20.73], [6.81, 2.4, 20.75], [5.72, 5.61, 22.7], [5.7, 3.22, 22.71], [3.4, 0.0, 22.71], [3.43, 2.42, 22.73], [0.09, 2.48, 24.62], [2.35, 3.28, 24.7], [0.07, 0.07, 24.66], [2.28, 5.68, 24.73], [3.49, 2.41, 26.63], [3.77, 0.04, 26.77], [5.73, 3.36, 26.56], [5.6, 5.74, 26.74], [1.93, 5.75, 28.52], [6.45, 0.15, 27.78], [2.55, 3.4, 28.63], [0.12, 2.48, 28.52], [3.46, 12.13, 6.88], [3.11, 9.84, 7.48], [0.89, 6.82, 7.45], [1.21, 8.9, 6.53], [4.71, 8.85, 8.89], [0.32, 9.46, 8.68], [4.54, 6.43, 8.87], [6.91, 11.95, 8.88], [1.25, 8.83, 10.82], [1.21, 6.42, 10.83], [3.54, 9.66, 10.84], [3.54, 12.08, 10.86], [0.16, 12.07, 12.81], [4.61, 6.43, 12.82], [6.91, 9.65, 12.82], [4.63, 8.83, 12.84], [3.54, 12.05, 14.78], [3.52, 9.65, 14.8], [1.21, 6.43, 14.8], [1.25, 8.85, 14.81], [4.65, 8.85, 16.76], [6.91, 9.65, 16.78], [4.61, 6.43, 16.78], [6.93, 12.05, 16.79], [1.23, 8.83, 18.74], [1.21, 6.43, 18.76], [3.52, 9.65, 18.76], [3.56, 12.07, 18.77], [0.16, 12.07, 20.72], [4.61, 6.43, 20.73], [6.91, 9.65, 20.73], [4.63, 8.83, 20.75], [3.54, 12.05, 22.7], [3.52, 9.65, 22.71], [1.21, 6.43, 22.71], [1.25, 8.85, 22.73], [4.65, 8.87, 24.67], [0.19, 9.5, 24.89], [4.59, 6.44, 24.69], [0.17, 11.96, 24.68], [1.12, 9.01, 27.08], [1.01, 6.7, 26.5], [3.42, 9.55, 26.64], [3.6, 12.05, 26.68], [6.81, 12.15, 28.76], [3.58, 7.03, 29.78], [2.78, 10.62, 29.59], [4.67, 8.85, 28.65], [1.28, 18.56, 6.88], [0.93, 16.27, 7.48], [5.5, 13.25, 7.45], [5.82, 15.33, 6.53], [2.52, 15.28, 8.89], [4.93, 15.89, 8.68], [2.36, 12.87, 8.87], [4.73, 18.38, 8.88], [5.86, 15.26, 10.82], [5.81, 12.85, 10.83], [1.36, 16.09, 10.84], [1.35, 18.51, 10.86], [4.77, 18.5, 12.81], [2.43, 12.86, 12.82], [4.73, 16.08, 12.82], [2.45, 15.26, 12.84], [1.36, 18.48, 14.78], [1.33, 16.08, 14.8], [5.82, 12.86, 14.8], [5.86, 15.29, 14.81], [2.46, 15.29, 16.76], [4.73, 16.08, 16.78], [2.43, 12.86, 16.78], [4.75, 18.48, 16.79], [5.84, 15.26, 18.74], [5.82, 12.86, 18.76], [1.33, 16.08, 18.76], [1.37, 18.5, 18.77], [4.77, 18.5, 20.72], [2.43, 12.86, 20.73], [4.73, 16.08, 20.73], [2.45, 15.26, 20.75], [1.36, 18.48, 22.7], [1.33, 16.08, 22.71], [5.82, 12.86, 22.71], [5.86, 15.29, 22.73], [2.45, 15.27, 24.63], [4.69, 16.11, 24.63], [2.42, 12.84, 24.7], [4.83, 18.49, 24.69], [5.77, 15.21, 26.56], [5.9, 12.81, 26.63], [1.23, 16.08, 26.54], [1.62, 18.51, 26.53], [4.87, 18.36, 28.77], [2.4, 12.86, 28.58], [4.87, 15.9, 28.7], [2.3, 15.33, 28.54], [2.46, 12.92, 41.53], [5.08, 10.81, 41.54], [0.4, 14.27, 41.13], [2.6, 10.6, 40.47], [4.93, 13.12, 40.46], [0.37, 11.86, 39.81], [4.85, 10.73, 39.03], [2.69, 13.0, 39.03], [0.34, 9.45, 38.42], [2.6, 10.71, 37.78], [4.93, 13.02, 37.77], [0.37, 11.86, 37.17], [2.64, 13.07, 36.42], [4.89, 10.66, 36.42], [0.33, 9.45, 35.66], [4.91, 13.13, 35.01], [2.62, 10.61, 35.01], [0.37, 11.86, 34.36], [2.65, 13.12, 33.7], [4.9, 10.6, 33.72], [0.46, 14.28, 33.09], [2.61, 10.64, 32.35], [4.98, 13.11, 32.36], [0.4, 11.88, 31.55], [4.94, 10.71, 31.14], [2.81, 13.08, 30.94], [0.21, 9.58, 30.13], [2.52, 17.74, 41.53], [5.14, 15.63, 41.54], [0.46, 19.1, 41.13], [2.66, 15.43, 40.47], [5.0, 17.95, 40.46], [0.43, 16.68, 39.81], [4.91, 15.56, 39.03], [2.75, 17.82, 39.03], [0.4, 14.28, 38.42], [2.66, 15.53, 37.78], [5.0, 17.84, 37.77], [0.43, 16.69, 37.17], [2.7, 17.89, 36.42], [4.95, 15.48, 36.42], [0.4, 14.28, 35.67], [4.97, 17.95, 35.0], [2.69, 15.42, 34.99], [0.43, 16.68, 34.36], [2.67, 17.94, 33.69], [4.96, 15.44, 33.72], [0.43, 19.08, 33.1], [2.68, 15.49, 32.31], [4.96, 17.88, 32.35], [0.41, 16.69, 31.47], [5.11, 15.38, 31.04], [2.54, 18.03, 30.98], [0.57, 14.2, 30.38], [2.34, 3.27, 41.53], [4.96, 1.17, 41.54], [0.28, 4.63, 41.13], [2.48, 0.96, 40.47], [4.81, 3.48, 40.46], [0.25, 2.21, 39.81], [4.72, 1.09, 39.03], [2.57, 3.35, 39.03], [0.46, 19.1, 38.42], [2.48, 1.06, 37.78], [4.81, 3.37, 37.77], [0.25, 2.22, 37.17], [2.52, 3.42, 36.42], [4.77, 1.01, 36.42], [0.46, 19.1, 35.69], [4.78, 3.49, 35.02], [2.5, 0.95, 35.02], [0.25, 2.22, 34.37], [2.52, 3.47, 33.72], [4.77, 0.96, 33.73], [0.3, 4.65, 33.1], [2.45, 1.0, 32.38], [4.85, 3.45, 32.37], [0.26, 2.21, 31.56], [4.74, 1.03, 31.16], [2.57, 3.33, 31.04], [0.25, 19.12, 30.42], [2.4, 8.09, 41.53], [5.02, 5.99, 41.54], [0.34, 9.45, 41.13], [2.54, 5.78, 40.47], [4.87, 8.3, 40.46], [0.31, 7.04, 39.81], [4.78, 5.91, 39.03], [2.63, 8.18, 39.03], [0.28, 4.63, 38.42], [2.54, 5.89, 37.78], [4.87, 8.2, 37.77], [0.31, 7.04, 37.17], [2.58, 8.25, 36.42], [4.83, 5.84, 36.42], [0.28, 4.64, 35.67], [4.84, 8.3, 34.98], [2.57, 5.78, 34.97], [0.31, 7.05, 34.34], [2.56, 8.31, 33.7], [4.83, 5.81, 33.66], [0.3, 9.44, 33.03], [2.51, 5.81, 32.25], [4.82, 8.25, 32.3], [0.2, 7.07, 31.33], [4.94, 5.63, 30.92], [2.27, 8.32, 31.12], [0.38, 4.6, 30.4]], "largest_force_eV_per_A": 0.065}, "notes_on_the_results": {"warnings": ["The joined cell has rearranged, moving an atom of Ga in CuGaSe₂ by 3.0 Å, and another search could end elsewhere.", "The crystals have begun to react or mix, and the values include that. These atoms have lost at least half of their shortest bonds to their own crystal, and are bonded to the other: 1 Ga of CuGaSe₂ (from Se to Si)."]}, "run_times": ["structure search with the learned potential PET-MAD and D3 (252 atoms): 454 s on 16 vCPUs (Intel Xeon).", "r²SCAN+rVV10 potentials and edges of a bulk crystal in our DFT code (8 atoms): 7 s on 16 vCPUs (AMD EPYC).", "HSE06 band edges of a bulk crystal in our DFT code (8 atoms): 14 s on 16 vCPUs (AMD EPYC).", "r²SCAN+rVV10 relaxation of a slab in our DFT code, 2 runs (252 atoms): 1,151 to 2,164 s each on 60 vCPUs (AMD EPYC).", "r²SCAN+rVV10 single point of a slab in our DFT code, 2 runs (252 atoms): 421 to 494 s each on 60 vCPUs (AMD EPYC).", "r²SCAN+rVV10 relaxation of a slab in our DFT code, 3 runs (108 to 144 atoms): 162 to 378 s each on 16 vCPUs (AMD EPYC, Intel Xeon).", "r²SCAN+rVV10 single point of a slab in our DFT code, 3 runs (108 to 144 atoms): 75 to 275 s each on 16 vCPUs (AMD EPYC, Intel Xeon)."]}